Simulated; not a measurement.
{"formula": "RaY2Si2O7F2", "space_group": "P-1", "property": "Bader charges", "method": {"name": "r²SCAN, with Bader's analysis of the density", "program": "our DFT code", "known_error": "In our tests on over 100 crystals, our DFT code's and VASP's mean charges of an element differed by 0.01 e in the median, and by about 0.3 e at most, in perchlorates, where our DFT code's match a calculation with all the electrons."}, "notes": ["Sites are numbered by element in the order of the structure's list, and are given only where an element's atoms differ by 0.05 e or more.", "A Bader charge is not an oxidation state: in a salt it's usually smaller, and in an alloy it also counts how the atoms share the space.", "Our own script averages the atoms' charges, and gives any maximum of the density on a bond between two like atoms of a non-metal or metalloid to those atoms.", "The values leave out spin–orbit coupling.", "The remaining notes are on the crystal's structure and ground state.", "Nearly all the compounds of Ra from which the hull is built are copies of like elements' compounds, so a missing competing phase is likelier than usual.", "The gap in r²SCAN is typically 20 to 30% too narrow, by our tests."], "structure": {"cell": {"a": 5.225, "b": 6.894, "c": 11.824, "alpha": 92.16, "beta": 102.53, "gamma": 111.54}, "sites": [["Ra", "2i", 0.0978, 0.3864, 0.2487], ["Y", "2i", 0.176, 0.1993, 0.6222], ["Y", "2i", 0.3188, 0.1931, 0.9546], ["Si", "2i", 0.269, 0.9333, 0.218], ["Si", "2i", 0.3714, 0.7522, 0.5659], ["O", "2i", 0.0279, 0.2643, 0.788], ["O", "2i", 0.1289, 0.8538, 0.5557], ["O", "2i", 0.1742, 0.0578, 0.1146], ["O", "2i", 0.291, 0.549, 0.6357], ["O", "2i", 0.3235, 0.0727, 0.3456], ["O", "2i", 0.4315, 0.7108, 0.4419], ["O", "2i", 0.4632, 0.1289, 0.7848], ["F", "2i", 0.2913, 0.8326, 0.9454], ["F", "2i", 0.3363, 0.4794, 0.0628]], "relaxed_in": "r²SCAN", "starting_structure": "a guess, made by putting other elements into another crystal's structure, with its cell estimated from like compounds, by learned potentials and a fit to DFT's volumes"}, "values": {"mean_charges_e": {"Ra": 1.71, "Y": 2.34, "Si": 3.31, "O": -1.62, "F": -0.83}, "charges_of_unlike_sites_e": {"Y1": 2.3, "Y2": 2.37, "O1": -1.6, "O2": -1.6, "O3": -1.6, "O4": -1.61, "O5": -1.7, "O6": -1.61, "O7": -1.61}, "mean_basin_volumes_Å3": {"Ra": 26.5, "Y": 12.3, "Si": 2.8, "O": 15.1, "F": 14.7}}, "ground_state": {"method": "r²SCAN", "program": "our DFT code", "energy_above_hull_meV_per_atom": 0, "magnetic_order": "none"}, "run_times": {"this_property": ["Our DFT code, r²SCAN single point with Bader charges (28 atoms, 112 k-points): 30 s on 16 vCPUs (Intel Xeon)."]}}